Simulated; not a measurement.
{"title": "Diffusion of Li through tetragonal Mo₂N, as an interstitial", "series": ["Guests in tetragonal Mo₂N, between the sites", "Li in conducting nitrides, between the sites"], "method": "Plane-wave PAW DFT in our DFT code, in a neutral periodic cell of the ideal crystal, of fixed size, at 0 K, with no zero-point energy or spin–orbit coupling. The learned potential PET-OMat-S 1.0 proposed starting structures, and gives none of the values. r²SCAN relaxed them with quicker settings: a 2×2×2 k-mesh, a smearing of 0.2 eV, coarser grids, larger cores for a host's late metals, and plane waves that fade out around 390 eV. r²SCAN's energies are single points at those structures, on a 6×6×6 mesh (interpolated from a coarser one) with that cutoff at 510 eV and a search for lower electronic and magnetic states, and are extrapolated from a smearing of 0.1 eV to none. PBEsol, RPBE and optB86b-vdW gave single points on the coarse mesh, with spin only where r²SCAN has moments and with those structures stretched to each one's own lattice, and take r²SCAN's correction for the mesh.", "search": "The potential found 12 forms and tried 34 paths between them. r²SCAN then made 15 relaxations, screened the saddles that could matter by single points, and made 8 climbing-image elastic bands, from bent starts. No saddle's vibrations were calculated. The search lets the guest push out a host atom that stays near, but adds no other defect to the ideal crystal. This is diffusion through the perfect lattice, while in a real film grain boundaries are often much faster.", "definitions": "The migration barrier is the highest saddle of the lowest path found on which the guest can travel without end, over the defect's lowest form. The highest saddle over the guest's own element is the solution energy plus the barrier. The guest comes from body-centred cubic Li. A relaxation volume is by how much the defect would swell the crystal at a fixed shape (which the bulk modulus also assumes), and directions are on the conventional cell's three axes.", "known_errors": "Interstitials' barriers in compounds haven't been checked against measurements. In tests, a final mesh 1.6 times as dense moved 9 barriers by 0.01 eV on average (0.4% of their size, and 0.03 eV at most), and 21 vacancies' formation energies by 0.03 eV on average (1.4% of their size, and 0.13 eV at most). Cells of twice the size moved 14 barriers by 0.09 eV on average (3.0% of their size, and 0.39 eV at most), and 12 vacancies' formation energies by 0.07 eV on average (2.3% of their size, and 0.29 eV at most). VASP in our DFT code's place moved 7 barriers by 0.01 eV on average (0.3% of their size, and 0.02 eV at most), and 4 vacancies' formation energies by 0.01 eV on average (0.3% of their size, and 0.02 eV at most). The search can miss a lower path or form. Of 53 routes that a test searched again, twice as hard and with other potentials, 4 ended with a saddle or a resting form over 0.1 eV lower, and 2 with one that much higher, by up to 23% of the barrier. ", "doubts": ["Some of these results are doubtful; see the notes after them."], "host": {"name": "tetragonal Mo₂N", "structure": "β-Mo₂N type, which is rock salt with ordered vacancies on half the nitrogen sites", "space_group": "I4_1/amd (141)", "r²SCAN lattice constants, Å": [4.254, 4.254, 7.929], "r²SCAN bulk modulus, GPa": 318, "supercell": "96 sites, at least 11.63 Å from their images", "formation energy, eV per atom": {"r²SCAN": -0.32, "PBEsol": -0.41, "RPBE": -0.14, "optB86b-vdW": -0.39}, "r²SCAN mean Bader charges, e": {"Mo": 0.79, "N": -1.57}}, "values": {"migration barrier, eV": {"r²SCAN": 0.31, "PBEsol": 0.04, "RPBE": 0.09, "optB86b-vdW": 0.1}, "solution energy, eV": {"r²SCAN": 3.13, "PBEsol": 3.33, "RPBE": 3.1, "optB86b-vdW": 3.17}, "highest saddle over the guest's own element, eV": {"r²SCAN": 3.44, "PBEsol": 3.37, "RPBE": 3.19, "optB86b-vdW": 3.27}, "directions": "That barrier is for travel in all three dimensions.", "agreement": "r²SCAN, PBEsol, RPBE and optB86b-vdW put the migration barrier from 0.04 to 0.31 eV, a spread of 87% of r²SCAN's value."}, "rates": {"about": "Each is log₁₀ of a rate in s⁻¹, as ν exp(−E/kT) with that functional's energy. ν is 6.7 THz, the frequency in a sine-shaped well of the limiting hop's r²SCAN height, length and mass. That leaves out the entropy and the number of equivalent hops, which can add two or more decades, and an error of 0.1 eV is 0.75 decades at 400 °C. Where the barrier is under a few kT, this law doesn't hold.", "one interstitial's passages over the highest saddle": {"100 °C": {"r²SCAN": 8.7, "PBEsol": 12.3, "RPBE": 11.6, "optB86b-vdW": 11.5}, "400 °C": {"r²SCAN": 10.5, "PBEsol": 12.5, "RPBE": 12.2, "optB86b-vdW": 12.1}, "800 °C": {"r²SCAN": 11.4, "PBEsol": 12.6, "RPBE": 12.4, "optB86b-vdW": 12.4}}}, "the lowest form, in r²SCAN": {"form": "The guest lies off the sites, 1.55 Å from the nearest.", "guest's nearest atoms' distances, Å": {"N": [1.98, 2.01], "Mo": [2.12, 2.13, 2.19]}, "guest's Bader charge, e": 0.79, "guest's Bader volume, Å³": 2.4, "guest's moment, μB": 0.0, "relaxation volume, Å³": 10.2, "atoms around the guest (x y z from it, Å)": "N -1.38 -0.71 -1.23; N -1.39 1.33 0.57; Mo 0.67 -1.13 -1.66; Mo 0.67 1.84 0.85; Mo -1.82 -0.78 0.92; Mo -1.61 1.41 -1.53; Mo 0.58 -0.67 2.54; Mo 2.71 -0.70 0.75; Mo 0.56 -2.91 0.54; N 2.67 1.44 0.56; N 2.68 -0.75 -1.35; N 0.56 1.41 2.86; N -1.58 -2.83 0.67; Mo -1.56 1.41 2.65; Mo 2.72 1.39 -1.53"}, "the highest saddle, in r²SCAN": {"on a hop in which": "the guest moves 2.21 Å", "guest's nearest atoms' distances, Å": {"Mo": [2.24, 2.24, 2.28, 2.28, 2.4, 2.4], "N": [2.74, 2.87, 2.87]}, "guest's Bader charge, e": 0.74, "guest's Bader volume, Å³": 2.4, "guest's moment, μB": 0.0, "relaxation volume, Å³": 10.2, "atoms around the guest (x y z from it, Å)": "Mo -0.32 -0.14 2.21; Mo -0.14 -0.32 -2.21; Mo 2.27 -0.16 -0.03; Mo -0.17 2.27 0.02; Mo -0.13 -2.39 -0.15; Mo -2.39 -0.13 0.15; N 1.94 1.94 0.00; N -0.15 1.96 2.09; N 1.96 -0.14 -2.09; N -0.13 -2.22 1.95; N -2.22 -0.13 -1.95; N 2.00 -2.22 0.10; N -2.22 2.00 -0.10; N -2.23 -2.23 0.00"}, "path": {"about": "Energies here are r²SCAN's with the quicker settings, over form A, which is the lowest with the final ones. These hops can be repeated without end, and each round advances the guest by 1.98 Å along [0 0 1] on average.", "forms": {"A": {"energy, eV": 0.0, "form": "The guest lies off the sites, 1.55 Å from the nearest."}}, "hops": [{"from": "A", "to": "A", "in which": "the guest moves 2.21 Å", "top, eV": 0.32}, {"from": "A", "to": "A", "in which": "the guest moves 1.0 Å", "top, eV": 0.02}]}, "notes_on_the_results": {"doubts": ["With the quicker settings the perfect supercell distorts by itself, and gains 0.18 eV. Its defects may distort it differently, so their energies are uncertain by about that much.", "In r²SCAN this ideal crystal would gain by forming vacancies at any chemical potentials, so a real one probably differs from it, and nothing is given for an equilibrium."]}, "run_times": ["r²SCAN relaxation of the perfect supercell, in our DFT code (96 atoms): 57 s on 16 vCPUs (AMD EPYC).", "r²SCAN single points at the full cutoff, on the fine mesh with a search for lower electronic states, and on the coarse mesh, in our DFT code, 6 runs (96 to 97 atoms): 719 to 1,819 s each on 16 vCPUs (AMD EPYC, Intel Xeon).", "single points in PBEsol, RPBE, optB86b-vdW, in our DFT code, 2 runs (96 to 97 atoms): 130 to 2,200 s each on 8 vCPUs (AMD EPYC, Intel Xeon).", "relaxations of a reference crystal or molecule in each functional, in our DFT code, 8 runs (1 to 6 atoms): 4 to 93 s each on 8 vCPUs (AMD EPYC).", "a search for forms and paths with the learned potential PET-OMat-S 1.0, which only proposes structures (97 atoms): 338 s on 8 vCPUs (AMD EPYC).", "a stretch of the search for the lowest path, which is many r²SCAN relaxations and elastic bands, in our DFT code, 2 runs (97 atoms): 1,587 to 2,874 s each on 16 vCPUs (AMD EPYC, Intel Xeon)."]}